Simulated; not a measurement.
{"formula": "CsHfPS5", "space_group": "P-1", "property": "band gap", "method": {"name": "HSE06, without phonons or spin–orbit coupling, but for the values that name the coupling", "program": "dft", "known_error": "In our tests on 150 semiconductors to which it gave 1 to 4 eV, HSE06 missed the measured gap by 0.3 eV on average, and was up to about 1 eV too narrow in ionic ones."}, "notes": ["The change that spin–orbit coupling makes to the gap is from HSE06 made self-consistent with it.", "Coordinates of k are in the reciprocal axes of the conventional cell."], "caution": "The crystal's structure or ground state is in some doubt; see the notes after the results.", "structure": {"cell": {"a": 6.652, "b": 7.446, "c": 9.2, "alpha": 104.35, "beta": 98.03, "gamma": 91.83}, "sites": [["Cs", "2i", 0.238, 0.1717, 0.4891], ["Hf", "2i", -0.0013, 0.2265, 0.0014], ["P", "2i", 0.218, 0.5903, 0.2697], ["S", "2i", 0.0921, 0.4484, 0.8251], ["S", "2i", 0.1617, 0.9647, 0.8624], ["S", "2i", 0.2581, 0.6652, 0.4937], ["S", "2i", 0.3335, 0.3423, 0.1752], ["S", "2i", 0.3358, 0.7871, 0.1755]], "relaxed_in": "r²SCAN+rVV10", "starting_structure": "a guess, made by putting other elements into another crystal's structure, and relaxing or resizing it with learned potentials"}, "values": {"band_gap_eV": 2.98, "gap_type": "indirect", "valence_top_at": "zone-boundary point k = (0, 0.5, −0.5)", "conduction_bottom_at": "zone-boundary point k = (0, 0, 0.5)", "least_direct_gap_eV": 3.11, "least_direct_gap_at": "zone-boundary point k = (0, 0, 0.5)", "band_gap_with_spin_orbit_eV": 2.98, "least_direct_gap_with_spin_orbit_eV": 3.11}, "ground_state": {"method": "r²SCAN+rVV10", "program": "dft", "energy_above_hull_meV_per_atom": 0, "band_gap_eV": 2.32, "band_gap_with_spin_orbit_eV": 2.32, "magnetic_order": "none"}, "notes_on_the_results": {"notes": ["The remaining notes are on the crystal's structure and ground state.", "The crystal's relaxation moved far from the starting structure."]}, "run_times": {"this_property": ["HSE06 single point with band energies (16 atoms, 24 k-points, bands at 6 k-points): 33 s on 32 vCPUs (Intel Xeon).", "HSE06 single point with band energies (16 atoms, 12 k-points, bands at 2 k-points): 15 s on 16 vCPUs (Intel Xeon).", "HSE06+SOC single point with band energies (16 atoms, 12 k-points, bands at 2 k-points): 1.8 min on 32 vCPUs (Intel Xeon).", "Together these used 78 vCPU-minutes."]}}